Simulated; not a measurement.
{"series": "Adsorption of the hydrides of C, N, O and F on hydroxylated rutile SnO₂(110), with 4.7 terminal OH and 4.7 bridging OH per nm², beyond DFT", "what_changes": "the element", "about": "These values are gathered from the members' own records, and the series may have further members that aren't given here. A pair of members is compared in the methods that have both. The methods disagree on it if two put it in opposite orders, each by more than any stated margin, and it's otherwise too close to tell if one is within that margin. Signs are counted likewise. A percentage is null where the mean size is within the margin. Agreement between methods doesn't show that they're right.", "quantities": [{"quantity": "adsorption energy, in eV", "methods_and_checks": ["Plane-wave PAW DFT, with one adsorbate in a periodic slab's cell. A learned potential proposed the poses, r²SCAN+rVV10 relaxed the best, and the other functionals took its lowest structure, which they relaxed again on metals and left as it was elsewhere, so another form may be lower in them. Each value is for the lowest structure found in which the adsorbate stays whole, counted from the clean slab and the free adsorbate, and is negative for binding. A member that reacted in every start, or in effect in its lowest structure, is missing. Reactions weren't searched for and no barrier was calculated, so a member with no remark on a lower product may be only metastable too. Members can also differ in their cell, as each one's coverage shows, and unlike surfaces in their slab's thickness and in how fully they're ended. The methods beyond DFT are single points on r²SCAN+rVV10's structures. The RPA takes the whole slab and PBEsol's orbitals, and rSE adds renormalised single excitations. A CCSD(T)-corrected value is RPA+rSE's on the slab, or failing that r²SCAN+rVV10's, plus CCSD(T)'s difference from it on a capped cluster."], "members": [{"member": "NH3", "note": "0.8 per nm²; hydrogen-bonded; the search also met a lower product of a reaction, at -0.68 eV in r²SCAN+rVV10; in r²SCAN+rVV10 its class is unchecked against measurements; in RPA+rSE its class is unchecked against measurements", "RPA+rSE": -0.57, "RPA": -0.44, "r²SCAN+rVV10": -0.59, "rev-vdW-DF2": -0.58, "RPBE-D3": -0.53, "HSE06-D3": -0.58, "ωB97M-V": -0.51}, {"member": "HF", "note": "0.8 per nm²; H bonded to the surface's O at 1.25 Å, hydrogen-bonded, with 1 F–H bond much stretched; in r²SCAN+rVV10 its class is unchecked against measurements; its own record has a doubt; in RPA+rSE its class is unchecked against measurements", "RPA+rSE": -0.62, "RPA": -0.52, "r²SCAN+rVV10": -0.75, "rev-vdW-DF2": -0.63, "RPBE-D3": -0.5, "HSE06-D3": -0.7, "ωB97M-V": -0.65}], "agreement": {"margin": 0.05, "all methods": {"on_each_member's_sign": {"agree": 2, "disagree": 0}, "on_each_pair's_order": {"agree": 0, "disagree": 0, "too_close_to_tell": 1}}, "RPA against RPA+rSE": {"on_each_member's_sign": {"agree": 2, "disagree": 0}, "on_each_pair's_order": {"agree": 0, "disagree": 0, "too_close_to_tell": 1}, "mean_difference": 0.115, "mean_absolute_difference_as_percent_of_the_mean_size": 19.3, "mean_absolute_difference_in_changes_between_members_as_percent_of_their_mean_size": 60.0}, "r²SCAN+rVV10 against RPA+rSE": {"on_each_member's_sign": {"agree": 2, "disagree": 0}, "on_each_pair's_order": {"agree": 0, "disagree": 0, "too_close_to_tell": 1}, "mean_difference": -0.075, "mean_absolute_difference_as_percent_of_the_mean_size": 12.6, "mean_absolute_difference_in_changes_between_members_as_percent_of_their_mean_size": 220.0}, "rev-vdW-DF2 against RPA+rSE": {"on_each_member's_sign": {"agree": 2, "disagree": 0}, "on_each_pair's_order": {"agree": 0, "disagree": 0, "too_close_to_tell": 1}, "mean_difference": -0.01, "mean_absolute_difference_as_percent_of_the_mean_size": 1.7, "mean_absolute_difference_in_changes_between_members_as_percent_of_their_mean_size": 0.0}, "RPBE-D3 against RPA+rSE": {"on_each_member's_sign": {"agree": 2, "disagree": 0}, "on_each_pair's_order": {"agree": 0, "disagree": 0, "too_close_to_tell": 1}, "mean_difference": 0.08, "mean_absolute_difference_as_percent_of_the_mean_size": 13.4, "mean_absolute_difference_in_changes_between_members_as_percent_of_their_mean_size": 160.0}, "HSE06-D3 against RPA+rSE": {"on_each_member's_sign": {"agree": 2, "disagree": 0}, "on_each_pair's_order": {"agree": 0, "disagree": 0, "too_close_to_tell": 1}, "mean_difference": -0.045, "mean_absolute_difference_as_percent_of_the_mean_size": 7.6, "mean_absolute_difference_in_changes_between_members_as_percent_of_their_mean_size": 140.0}, "ωB97M-V against RPA+rSE": {"on_each_member's_sign": {"agree": 2, "disagree": 0}, "on_each_pair's_order": {"agree": 0, "disagree": 0, "too_close_to_tell": 1}, "mean_difference": 0.015, "mean_absolute_difference_as_percent_of_the_mean_size": 7.6, "mean_absolute_difference_in_changes_between_members_as_percent_of_their_mean_size": 180.0}}}]}